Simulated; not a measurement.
{"series": "Slip in zinc-blende InSb", "what_changes": "the fault or slip", "about": "These values are gathered from the members' own records, and the series may have further members that aren't given here. A pair of members is compared in the methods that have both. The methods disagree on it if two put it in opposite orders, each by more than any stated margin, and it's otherwise too close to tell if one is within that margin. Signs are counted likewise. A percentage is null where the mean size is within the margin. Agreement between methods doesn't show that they're right.", "quantities": [{"quantity": "the highest energy on the straight path, in mJ/m²", "methods_and_checks": ["r²SCAN relaxed a member in our DFT code, with plane waves and PAW, and any other functional is a single point on that structure, scaled to its own volume but for HSE06 and TASK. The energy of slip hasn't been checked against measurements."], "members": [{"member": "slip by 1/2[1 -1 0] on (1 1 0)", "note": "In HSE06 our DFT code warned of gap_may_close. That is a numerical caution on a cell with little or no gap, and not a finding.", "r2SCAN": 884.0, "HSE06": 933.0, "PBEsol": 700.0, "LDA": 735.0, "r2SCAN in VASP": 884.0}, {"member": "slip by 1/2[1 -1 0] on (1 1 1), in the glide set", "note": "In HSE06 our DFT code warned of gap_may_close. That is a numerical caution on a cell with little or no gap, and not a finding.", "r2SCAN": 2246.0, "HSE06": 2332.0, "PBEsol": 2128.0, "LDA": 2256.0}, {"member": "slip by 1/2[1 -1 0] on (1 1 1), in the shuffle set", "note": "In HSE06 our DFT code warned of gap_may_close. That is a numerical caution on a cell with little or no gap, and not a finding.", "r2SCAN": 739.0, "HSE06": 778.0, "PBEsol": 617.0, "LDA": 647.0}, {"member": "slip by 1/2[1 1 0] on (0 0 1)", "note": "In HSE06 our DFT code warned of gap_may_close. That is a numerical caution on a cell with little or no gap, and not a finding.", "r2SCAN": 1240.0, "HSE06": 1312.0, "PBEsol": 1002.0, "LDA": 1049.0}, {"member": "slip by 1/6[1 1 -2] on (1 1 1), in the glide set", "note": "In HSE06 our DFT code warned of gap_may_close. That is a numerical caution on a cell with little or no gap, and not a finding.", "r2SCAN": 912.0, "HSE06": 929.0, "PBEsol": 887.0, "LDA": 942.0}, {"member": "slip by 1/6[1 1 -2] on (1 1 1), in the glide set, beside an intrinsic fault, as in twinning", "note": "In HSE06 our DFT code warned of gap_may_close. That is a numerical caution on a cell with little or no gap, and not a finding.", "r2SCAN": 926.0, "HSE06": 943.0, "PBEsol": 903.0, "LDA": 959.0}], "agreement": {"margin": 5.0, "all methods": {"on_each_member's_sign": {"agree": 6, "disagree": 0}, "on_each_pair's_order": {"agree": 14, "disagree": 0, "too_close_to_tell": 1}}, "HSE06 against r2SCAN": {"on_each_member's_sign": {"agree": 6, "disagree": 0}, "on_each_pair's_order": {"agree": 14, "disagree": 0, "too_close_to_tell": 1}, "mean_difference": 46.7, "mean_absolute_difference_as_percent_of_the_mean_size": 4.0, "mean_absolute_difference_in_changes_between_members_as_percent_of_their_mean_size": 6.0}, "PBEsol against r2SCAN": {"on_each_member's_sign": {"agree": 6, "disagree": 0}, "on_each_pair's_order": {"agree": 15, "disagree": 0}, "mean_difference": -118.0, "mean_absolute_difference_as_percent_of_the_mean_size": 10.2, "mean_absolute_difference_in_changes_between_members_as_percent_of_their_mean_size": 18.1}, "LDA against r2SCAN": {"on_each_member's_sign": {"agree": 6, "disagree": 0}, "on_each_pair's_order": {"agree": 15, "disagree": 0}, "mean_difference": -59.8, "mean_absolute_difference_as_percent_of_the_mean_size": 7.3, "mean_absolute_difference_in_changes_between_members_as_percent_of_their_mean_size": 20.4}}}, {"quantity": "the highest energy on the path that relaxes sideways, in mJ/m²", "methods_and_checks": ["r²SCAN relaxed a member in our DFT code, with plane waves and PAW, and any other functional is a single point on that structure, scaled to its own volume but for HSE06 and TASK. The energy of slip hasn't been checked against measurements."], "members": [{"member": "slip by 1/2[1 -1 0] on (1 1 0)", "note": "In HSE06 our DFT code warned of gap_may_close. That is a numerical caution on a cell with little or no gap, and not a finding.", "r2SCAN": 769.0, "HSE06": 780.0, "PBEsol": 718.0, "LDA": 784.0, "r2SCAN in VASP": 775.0}, {"member": "slip by 1/2[1 -1 0] on (1 1 1), in the glide set", "note": "In HSE06 our DFT code warned of gap_may_close. That is a numerical caution on a cell with little or no gap, and not a finding.", "r2SCAN": 911.0, "HSE06": 928.0, "PBEsol": 887.0, "LDA": 942.0}, {"member": "slip by 1/2[1 -1 0] on (1 1 1), in the shuffle set", "note": "In HSE06 our DFT code warned of gap_may_close. That is a numerical caution on a cell with little or no gap, and not a finding.", "r2SCAN": 671.0, "HSE06": 721.0, "PBEsol": 545.0, "LDA": 568.0}], "agreement": {"margin": 5.0, "all methods": {"on_each_member's_sign": {"agree": 3, "disagree": 0}, "on_each_pair's_order": {"agree": 3, "disagree": 0}}, "HSE06 against r2SCAN": {"on_each_member's_sign": {"agree": 3, "disagree": 0}, "on_each_pair's_order": {"agree": 3, "disagree": 0}, "mean_difference": 26.0, "mean_absolute_difference_as_percent_of_the_mean_size": 3.3, "mean_absolute_difference_in_changes_between_members_as_percent_of_their_mean_size": 16.2}, "PBEsol against r2SCAN": {"on_each_member's_sign": {"agree": 3, "disagree": 0}, "on_each_pair's_order": {"agree": 3, "disagree": 0}, "mean_difference": -67.0, "mean_absolute_difference_as_percent_of_the_mean_size": 8.5, "mean_absolute_difference_in_changes_between_members_as_percent_of_their_mean_size": 42.5}, "LDA against r2SCAN": {"on_each_member's_sign": {"agree": 3, "disagree": 0}, "on_each_pair's_order": {"agree": 3, "disagree": 0}, "mean_difference": -19.0, "mean_absolute_difference_as_percent_of_the_mean_size": 6.3, "mean_absolute_difference_in_changes_between_members_as_percent_of_their_mean_size": 55.8}}}]}